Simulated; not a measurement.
{"film": "amorphous Ga–Zn oxide (Ga:Zn = 5:1)", "defect": "one added O", "series": "Added O atoms in amorphous Ga–Zn oxide (Ga:Zn = 5:1), from site to site", "method": "Plane-wave PAW DFT in our DFT code, at the one k-point (¼, ¼, ¼) and at the film's own fixed lattice. r²SCAN found the structures, with the middle of a smooth cutoff at 330 eV in the searches and then at 540 eV. HSE06, DD-PBE0 and HISS are single points at those structures, at 510 eV. DD-PBE0 has 1/ε∞ = 0.309 of exact exchange, by the film's calculated ε∞, and HISS is a double range-separated hybrid. An even number of electrons was relaxed without spin, and then tested for a lower magnetic state in r²SCAN, but in the hybrids only at a peroxide's saddles with a narrow gap. \"HSE06, relaxed\" is no single point, but has each structure converged again in HSE06. At each charge DFT relaxed starting structures about the site. Where a first round of those gave a form of the wanted sort, with an even number of electrons, a learned potential proposed more. The lowest form of that sort was taken, which needn't be the lowest in the cell. Where hops were searched, it then settled, step by step, into any lower minimum that it reaches with its charge kept, either over less than 0.2 eV or, if that minimum is no hop away, by a way no higher than its lowest hop. The film wasn't annealed about it. At −2 the added O is an oxide ion like the rest, and is taken to be the one that is left over when all O are matched to the perfect film's sites by the least movement. At 0 two O are bonded, as a peroxide. The first starts lay within about 3.5 Å of the chosen O, and were followed wherever they relaxed to. The charge −1, which has one hole within 4.2 Å of the added O, was searched from their forms. A single hole counts as trapped if two atoms have at least 0.45 of its spin in r²SCAN, by Hirshfeld's moments. r²SCAN tends to spread a hole, and to distort the film too little about it. It may find none where a hybrid would, and the hybrids' single points may bind one too weakly. That, or a missed form, would make the correlation energy U too low. So a hole was also relaxed in HSE06 directly, with the metals pushed back from one O near the defect, and the spin set there. It began from r²SCAN's lowest minimum, or from the form with no hole, and r²SCAN's starts may include its result. In \"HSE06, relaxed\", levels and comparisons between sites take the lower of the two forms, unless that hole went over 4.2 Å away. Where it's over 0.1 eV the lower, those comparisons leave out the other methods' values that involve this charge, as a film's means always do. They leave out those values in every method where HSE06's hole didn't stay at the defect, and r²SCAN's lies over 0.2 eV above one that spread or went elsewhere. A hop moves the defect by over 1.5 Å, or changes which anions are bonded to each other. It keeps its charge all the way, and in r²SCAN has a barrier back of at least 0.15 eV. Ways on which the charge leaves for a band weren't aimed at, and don't count. An oxide ion often moves by pushing on the next, so any O within 3 Å of it may make that move. But where the spare's own place moves no more than 1.5 Å, it's called a rearrangement, and isn't ranked among the ion's hops. A peroxide's paths were searched without spin, so a lower one on which its two holes part would be missed. A hop's barrier is r²SCAN's highest saddle over the start, with no zero-point energy or correction for images. Where it has several, those within 0.1 eV of that one were tested too, and some lower ones, as where its prefactor is large. So was every saddle at which a peroxide's bond is over 1.6 Å long, or shared with a third O, as the hybrids raise those. Its rate adds the waiting time over any of them that lengthens the wait by a quarter or more in some method. An untested one may still be the slowest. A rate is along that one way, and counts no time in any minimum but the start. A hop's end may fall further. A single hop may be undone, so these aren't the activation energies of diffusion. Climbing-image nudged elastic bands (NEBs) ran towards the likeliest neighbouring minima. A saddle was sought at each hump, and any that converged was relaxed down both sides, until saddles, or NEBs with no hump, joined the two ends, or a few rounds had run. The lowest hops found are given, with each sort of end in turn. Rates are from harmonic transition-state theory with quantum modes and no thermal expansion, times Skodje and Truhlar's tunnelling factor for a parabolic barrier. A prefactor is one saddle's rate divided by exp(−barrier/kT), so it includes the zero-point energy, which the barrier leaves out. Every method's rate has r²SCAN's prefactor, in which any other mode within 15 cm⁻¹ of zero counts as 15. The modes are the whole cell's, at the lower cutoff. Structures and charges are r²SCAN's. A way that was still unjoined after a few rounds of NEBs was dropped, unless those put it under every joined hop, in which case more were run. In, Ga and Zn count as bonded to O, F or N within 2.65, 2.35 and 2.5 Å, and to Cl within 0.35 more. Two anions are bonded within 2.1 Å, or 2.3 with Cl. A metal's count of O leaves out an added O₂. Its bond to O is broken or made if it passes that length by 0.15 Å on both sides.", "film's_making": "The film is modelled by 8 cubic, periodic and stoichiometric cells of 174 atoms, with no surface and no hydrogen of their own. A learned potential cooled each from a melt, at 10 K/ps from 1,900 to 700 K, at no pressure. r²SCAN relaxed the cells to zero pressure, though a cube keeps a shear stress of about 1 GPa, and aged them: it put a vacancy (neutral, and +2) or a proton at each O, or a hydride beside each metal atom, relaxed, undid that and relaxed again, and kept any form that was over 0.04 eV lower with no O–O or metal–metal bond. A wider search can still find lower ones. A sputtered or ALD film isn't made so, and its structure may differ.", "known_errors": "At 14 sites of seven such defects in two compositions, r²SCAN's search was repeated with about twice the starts and paths. Two, of F and Cl in an O's place, found lower starts and hadn't ended. Of the others' 14 lowest barriers, eight stayed within 0.05 eV, and six fell, by 3 to 23%, so a lower hop is often missed. Converged again in cells four times as large, in r²SCAN at the lower cutoff, 13 barriers moved by 0.06 eV (root mean square; 4% of their mean), and one of them by about 20%. Another, which moves 26 atoms, didn't converge there. At the same structures, 94 r²SCAN barriers, none of them O₂'s, differed in VASP by 0.05 eV (root mean square; 4% of their mean), and the oxide ion's by 9%. Against the RPA at the same structures, 131 barriers of F, Cl, N₂ and the oxide ion differed by 8% in r²SCAN, 4% in HSE06, 5% in DD-PBE0 and 14% in HISS (root mean squares, over their mean of 1.3 eV). But 31 of a peroxide were on average 5% under the RPA's in r²SCAN, and 28% over it in HSE06, 33% in DD-PBE0 and 55% in HISS. These defects' prefactors weren't tested, and nor was the harmonic approximation.", "lab_check": "We know of no measured barrier or rate that is surely this defect's, so these values are unchecked.", "cell": {"atoms": "Ga60 Zn12 O102", "side_Å": 12.83, "film's_density_g/cm³": 5.2}, "site": "cell 3, site 162, an O that was chosen at random, apart from its cell's others", "charges": [{"charge": "−2", "start": {"it_is": "an oxide ion", "its_anions": [{"atom": "O", "its_metals_(and_how_many_O_each_has)": "Ga at 1.88 Å (4 O), Ga at 1.96 Å (6 O), Zn at 2.01 Å (4 O)", "Bader_charge_e": -1.33}]}, "other_charges'_lowest_forms,_with_electrons_at_the_conduction_edge": {"0": {"away_Å": 1.7, "over_this_start,_with_that_move_but_no_barrier_eV": {"r²SCAN": 2.81, "HSE06": 3.28, "DD-PBE0": 4.41, "HISS": 4.18, "HSE06, relaxed": 3.35}}, "−1": {"away_Å": 0.4, "over_this_start,_with_that_move_but_no_barrier_eV": {"r²SCAN": 1.76, "HSE06": 2.23, "DD-PBE0": 2.83, "HISS": 2.79, "HSE06, relaxed": 2.26}}}, "search": "22 relaxations at neighbouring places, 15 NEBs and 19 saddles, some of which may be the same", "hops": [{"hop": "the spare oxide ion moves on", "the_spare's_place_moves,_whichever_O_takes_it,_by_Å": 5.56, "saddles_on_the_way": 2, "film's_change": {"furthest_move": "O by 1.61 Å", "move_over_0.5_Å": "6 O and 2 Ga", "bonds_broken": "3 Ga–O and 1 Zn–O", "bonds_made": "3 Ga–O and 2 Zn–O"}, "saddle": {"its_unstable_mode_moves_most": "O", "moving_O's_metals": "Ga at 1.84 Å (4 O), Zn at 1.93 Å (5 O), Ga at 2.33 Å (5 O)", "atoms_within_3.5_Å_of_the_moving_O_xyz": "O 0.00 0.00 0.00; Ga 0.35 -1.80 0.19; Zn 1.40 1.17 0.63; Ga -0.23 -0.45 -2.27; O 1.17 -1.74 -1.52; O -0.40 1.97 1.98; O -1.30 -2.55 -0.11; Ga -0.94 0.32 2.84; O 3.03 -0.14 0.11; O -2.68 1.29 -0.66; Ga -2.07 2.05 0.92; O -0.56 1.33 -2.83; O -1.95 -1.16 -2.24; O 1.59 2.69 -0.63; O -1.27 -1.54 2.54; Ga 2.82 -0.78 -1.59; Zn -3.35 -0.49 -0.86", "imaginary_wavenumber_cm⁻¹": 118}, "end": {"it_is": "an oxide ion", "its_anions": [{"atom": "O", "its_metals_(and_how_many_O_each_has)": "Ga at 1.85 Å (4 O), Ga at 1.90 Å (5 O), Ga at 1.94 Å (5 O)", "Bader_charge_e": -1.32}]}, "end_over_the_start_eV": {"r²SCAN": 0.41, "HSE06": 0.52, "DD-PBE0": 0.62, "HISS": 0.78, "HSE06, relaxed": 0.5}, "barrier_eV": {"r²SCAN": 1.23, "HSE06": 1.39, "DD-PBE0": 1.53, "HISS": 1.73, "HSE06, relaxed": 1.4}, "barrier's_range_across_methods": {"eV": 0.5, "percent_of_their_mean": 34}, "zero-point_change_eV": -0.11, "rates": {"100 °C": {"prefactor_THz": 870.0, "log10_of_the_rate_per_second": {"r²SCAN": -1.7, "HSE06": -3.9, "DD-PBE0": -5.7, "HISS": -8.4, "HSE06, relaxed": -3.9}, "range_in_decades": 6.7}, "250 °C": {"prefactor_THz": 530.0, "log10_of_the_rate_per_second": {"r²SCAN": 2.9, "HSE06": 1.3, "DD-PBE0": 0.0, "HISS": -1.9, "HSE06, relaxed": 1.3}, "range_in_decades": 4.8}, "400 °C": {"prefactor_THz": 430.0, "log10_of_the_rate_per_second": {"r²SCAN": 5.4, "HSE06": 4.2, "DD-PBE0": 3.2, "HISS": 1.7, "HSE06, relaxed": 4.2}, "range_in_decades": 3.7}}}, {"hop": "the spare oxide ion moves on", "the_spare's_place_moves,_whichever_O_takes_it,_by_Å": 3.95, "saddles_on_the_way": 1, "film's_change": {"furthest_move": "O by 1.67 Å", "move_over_0.5_Å": "3 O and 2 Ga", "bonds_broken": "1 Ga–O and 1 Zn–O", "bonds_made": "4 Ga–O and 2 Zn–O"}, "saddle": {"its_unstable_mode_moves_most": "O", "moving_O's_metals": "Ga at 1.94 Å (6 O), Zn at 1.95 Å (4 O), Zn at 2.05 Å (6 O)", "atoms_within_3.5_Å_of_the_moving_O_xyz": "O 0.00 0.00 0.00; Ga -1.84 0.59 0.08; Zn 0.72 -1.72 0.56; Zn 0.54 1.38 -1.41; Ga -0.88 -1.16 -1.96; O -2.18 -1.39 0.02; O -1.67 0.57 -1.94; O -1.22 2.43 -0.36; O 2.58 -1.01 0.35; O 0.17 -2.57 -1.17; O 1.97 2.08 -0.13; Ga 2.67 0.73 0.91; O 2.12 0.11 -2.29; Ga -1.94 -1.61 1.92; O -2.65 0.39 1.84; O -0.38 -2.80 1.83; O -0.35 2.45 2.30", "imaginary_wavenumber_cm⁻¹": 143}, "end": {"it_is": "an oxide ion", "its_anions": [{"atom": "O", "its_metals_(and_how_many_O_each_has)": "Ga at 2.00 Å (6 O), Ga at 2.00 Å (6 O), Zn at 2.06 Å (5 O), Ga at 2.08 Å (5 O)", "Bader_charge_e": -1.35}]}, "end_over_the_start_eV": {"r²SCAN": 0.8, "HSE06": 0.86, "DD-PBE0": 0.91, "HISS": 1.03, "HSE06, relaxed": 0.87}, "barrier_eV": {"r²SCAN": 1.24, "HSE06": 1.33, "DD-PBE0": 1.4, "HISS": 1.56, "HSE06, relaxed": 1.34}, "barrier's_range_across_methods": {"eV": 0.31, "percent_of_their_mean": 23}, "zero-point_change_eV": -0.07, "rates": {"100 °C": {"prefactor_THz": 35.0, "log10_of_the_rate_per_second": {"r²SCAN": -3.2, "HSE06": -4.4, "DD-PBE0": -5.4, "HISS": -7.5, "HSE06, relaxed": -4.5}, "range_in_decades": 4.2}, "250 °C": {"prefactor_THz": 25.0, "log10_of_the_rate_per_second": {"r²SCAN": 1.4, "HSE06": 0.6, "DD-PBE0": -0.1, "HISS": -1.6, "HSE06, relaxed": 0.5}, "range_in_decades": 3.0}, "400 °C": {"prefactor_THz": 22.0, "log10_of_the_rate_per_second": {"r²SCAN": 4.0, "HSE06": 3.4, "DD-PBE0": 2.9, "HISS": 1.7, "HSE06, relaxed": 3.3}, "range_in_decades": 2.3}}}], "barriers_of_the_other_hops_that_were_found,_in_r²SCAN_at_the_lower_cutoff_eV": [1.49, 1.6, 2.15]}, {"charge": "0", "start": {"it_is": "a peroxide ion", "bonds": ["O–O at 1.480 Å"], "its_anions": [{"atom": "O", "its_metals_(and_how_many_O_each_has)": "Ga at 2.06 Å (6 O), Ga at 2.07 Å (4 O)", "Bader_charge_e": -0.69}, {"atom": "O", "its_metals_(and_how_many_O_each_has)": "Ga at 1.93 Å (5 O), Ga at 2.06 Å (5 O)", "Bader_charge_e": -0.74}]}, "other_charges'_lowest_forms,_with_electrons_at_the_conduction_edge": {"−1": {"away_Å": 1.3, "over_this_start,_with_that_move_but_no_barrier_eV": {"r²SCAN": -1.05, "HSE06": -1.05, "DD-PBE0": -1.58, "HISS": -1.39, "HSE06, relaxed": -1.09}}, "−2": {"away_Å": 1.7, "over_this_start,_with_that_move_but_no_barrier_eV": {"r²SCAN": -2.81, "HSE06": -3.28, "DD-PBE0": -4.41, "HISS": -4.18, "HSE06, relaxed": -3.35}}}, "search": "36 relaxations at neighbouring places, 14 NEBs and 18 saddles, some of which may be the same", "hops": [{"hop": "the O–O bond passes to another pair of O", "saddles_on_the_way": 3, "film's_change": {"furthest_move": "O by 2.03 Å", "move_over_0.5_Å": "4 O and 1 Zn", "bonds_broken": "2 Ga–O and 1 Zn–O", "bonds_made": "1 Ga–O and 1 Zn–O"}, "saddle": {"its_unstable_mode_moves_most": "O", "bonds": ["O–O at 1.843 Å", "O–O at 1.987 Å"], "its_anions": [{"atom": "O", "its_metals_(and_how_many_O_each_has)": "Ga at 1.94 Å (5 O), Zn at 1.96 Å (5 O), Zn at 2.09 Å (5 O)", "Bader_charge_e": -1.01}, {"atom": "O", "its_metals_(and_how_many_O_each_has)": "Ga at 1.84 Å (5 O), Ga at 1.88 Å (5 O)", "Bader_charge_e": -1.1}, {"atom": "O", "its_metals_(and_how_many_O_each_has)": "Ga at 1.87 Å (5 O), Zn at 2.21 Å (5 O)", "Bader_charge_e": -0.67}], "moving_O's_metals": "Ga at 1.87 Å (5 O), Zn at 2.21 Å (5 O)", "atoms_within_3.5_Å_of_the_moving_O_xyz": "O 0.00 0.00 0.00; O -1.63 -0.80 0.31; Ga -0.12 -0.43 -1.82; O 1.61 1.11 -0.35; Zn -0.66 -0.63 2.01; O -2.05 1.97 0.06; O 0.12 -2.32 1.67; O -0.55 -2.36 -1.71; Ga -2.90 0.36 -0.59; O -1.97 0.06 -2.24; O 0.28 1.31 -2.67; Zn -0.69 2.61 1.38; Ga -0.23 -3.03 0.00; Ga 2.47 1.27 1.27; O -0.87 1.11 2.81; Ga 1.25 2.50 -1.56; O 1.26 -1.03 -2.96; O 2.00 0.24 2.80", "imaginary_wavenumber_cm⁻¹": 292}, "end": {"it_is": "a peroxide ion", "bonds": ["O–O at 1.498 Å"], "its_anions": [{"atom": "O", "its_metals_(and_how_many_O_each_has)": "Ga at 1.91 Å (5 O), Ga at 2.10 Å (5 O), Zn at 2.41 Å (5 O)", "Bader_charge_e": -0.68}, {"atom": "O", "its_metals_(and_how_many_O_each_has)": "Ga at 2.04 Å (5 O), Zn at 2.06 Å (5 O), Zn at 2.20 Å (4 O)", "Bader_charge_e": -0.74}]}, "end_over_the_start_eV": {"r²SCAN": 0.44, "HSE06": 0.42, "DD-PBE0": 0.4, "HISS": 0.37, "HSE06, relaxed": 0.42}, "barrier_eV": {"r²SCAN": 0.76, "HSE06": 1.12, "DD-PBE0": 1.2, "HISS": 1.34, "HSE06, relaxed": 1.11}, "barrier's_range_across_methods": {"eV": 0.58, "percent_of_their_mean": 52}, "zero-point_change_eV": -0.01, "rates": {"100 °C": {"prefactor_THz": 4.4, "log10_of_the_rate_per_second": {"r²SCAN": 2.4, "HSE06": -2.4, "DD-PBE0": -3.6, "HISS": -5.4, "HSE06, relaxed": -2.4}, "range_in_decades": 7.8}, "250 °C": {"prefactor_THz": 4.2, "log10_of_the_rate_per_second": {"r²SCAN": 5.3, "HSE06": 1.9, "DD-PBE0": 1.0, "HISS": -0.2, "HSE06, relaxed": 1.9}, "range_in_decades": 5.5}, "400 °C": {"prefactor_THz": 4.1, "log10_of_the_rate_per_second": {"r²SCAN": 6.9, "HSE06": 4.3, "DD-PBE0": 3.6, "HISS": 2.6, "HSE06, relaxed": 4.3}, "range_in_decades": 4.3}}}], "barriers_of_the_other_hops_that_were_found,_in_r²SCAN_at_the_lower_cutoff_eV": [1.34, 1.72, 2.14, 2.63], "notes": ["In r²SCAN, HSE06, DD-PBE0, HISS and relaxed HSE06, another charge's lowest form lies under the top of every hop that was found, so it may sooner change its charge in a film that has free electrons. Doing so in place may take more."]}], "note_on_the_runs": "A run of rough relaxations has up to four, with the time of all and the steps of the longest.", "run_times": ["rough r²SCAN relaxations of a search, in our DFT code, 15 runs (175 atoms): 231 to 1,905 s each on 4 vCPUs (AMD EPYC, Intel Xeon).", "rough r²SCAN bands, with their saddles and descents, in our DFT code, 29 runs (175 atoms): 290 to 6,190 s each on 4 vCPUs (AMD EPYC, Intel Xeon).", "r²SCAN saddle search and single point, in our DFT code, 3 runs (175 atoms): 176 to 861 s each on 8 vCPUs (AMD EPYC, Intel Xeon).", "single points in HSE06, DD-PBE0, HISS, with the search for lower states, in our DFT code, 6 runs (175 atoms): 38 to 48 s each on one H100.", "HSE06 saddle search and single point, in our DFT code, 3 runs (175 atoms): 24 to 36 s each on one H100.", "r²SCAN relaxation and single point, in our DFT code, 3 runs (175 atoms): 148 to 377 s each on 8 vCPUs (AMD EPYC, Intel Xeon).", "HSE06 relaxation and single point, in our DFT code, 3 runs (175 atoms): 23 to 30 s each on one H100.", "the whole cell's rough r²SCAN force constants, by finite differences, in our DFT code, 5 runs (175 atoms): 177 to 205 s each on one H100."]}